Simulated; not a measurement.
{"formula": "RaCa6O(PO4)4", "space_group": "R-3m", "property": "Bader charges", "method": {"name": "r²SCAN, with Bader's analysis of the density", "program": "our DFT code", "known_error": "In our tests on over 100 crystals, our DFT code's and VASP's mean charges of an element differed by 0.01 e in the median, and by about 0.3 e at most, in perchlorates, where our DFT code's match a calculation with all the electrons."}, "notes": ["Sites are numbered by element in the order of the structure's list, and are given only where an element's atoms differ by 0.05 e or more.", "A Bader charge is not an oxidation state: in a salt it's usually smaller, and in an alloy it also counts how the atoms share the space.", "Our own script averages the atoms' charges, and gives any maximum of the density on a bond between two like atoms of a non-metal or metalloid to those atoms.", "The values leave out spin–orbit coupling.", "The remaining notes are on the crystal's structure and ground state.", "Nearly all the compounds of Ra from which the hull is built are copies of like elements' compounds, so a missing competing phase is likelier than usual.", "The gap in r²SCAN is typically 20 to 30% too narrow, by our tests."], "values": {"mean_charges_e": {"Ra": 1.74, "Ca": 1.63, "P": 3.87, "O": -1.59}, "charges_of_unlike_sites_e": {"O1": -1.51, "O2": -1.6, "O3": -1.59, "O4": -1.59, "O5": -1.6}, "mean_basin_volumes_Å3": {"Ra": 26.7, "Ca": 11.7, "P": 2.8, "O": 15.3}}, "structure": {"cell": {"a": 7.122, "c": 25.106}, "sites": [["Ra", "3a", 0, 0, 0], ["Ca", "18h", 0.1552, 0.8448, 0.4364], ["P", "6c", 0, 0, 0.1341], ["P", "6c", 0, 0, 0.3166], ["O", "3b", 0, 0, 0.5], ["O", "6c", 0, 0, 0.1957], ["O", "6c", 0, 0, 0.3787], ["O", "18h", 0.1166, 0.8834, 0.7054], ["O", "18h", 0.1185, 0.8815, 0.1156]], "relaxed_in": "r²SCAN", "starting_structure": "a guess, made by putting other elements into another crystal's structure, with its cell estimated from like compounds, by learned potentials and a fit to DFT's volumes"}, "ground_state": {"method": "r²SCAN", "program": "our DFT code", "energy_above_hull_meV_per_atom": 0, "magnetic_order": "none"}, "run_times": {"this_property": ["Our DFT code, r²SCAN single point with Bader charges (28 atoms, 128 k-points): 27 s on 16 vCPUs (Intel Xeon)."]}}